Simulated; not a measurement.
{"series": "Selective deposition: Ru(EtCp)₂ [bis(ethylcyclopentadienyl)ruthenium] on a layer of each inhibitor on amorphous WO₃ with 4.1 OH per nm² (a model of tungsten's native oxide)", "what_changes": "the inhibitor", "about": "These values are gathered from the members' own records, and the series may have further members that aren't given here. A pair of members is compared in the methods that have both. The methods disagree on it if two put it in opposite orders, each by more than any stated margin, and it's otherwise too close to tell if one is within that margin. Signs are counted likewise. A percentage is null where the mean size is within the margin. Agreement between methods doesn't show that they're right.", "quantities": [{"quantity": "the whole precursor's adsorption energy on the full layer, in eV", "methods_and_checks": ["Plane-wave PAW DFT on slabs in the DFT code. Learned potentials proposed the structures, r²SCAN+rVV10 converged them, and any other method is a single point on those. Energies have no zero-point terms. Each member has the fastest of its searched reactions, by transition-state theory at 250 °C and 10 Pa, so the sort can change along the series. A product can fall back until its by-product leaves, or until a further step uses it up, which is assumed to take a second. An H atom that splits off an arriving molecule on a metal is assumed not to return. The layer is one packing in a small periodic cell, on an ideal slab, and a missing molecule repeats in every cell. A real layer has a range of gaps, and boundaries and dirt, and can spread aside to make room. A co-reactant can also change it, as by hydrolysing a silane's remaining ligands. So these numbers don't say whether a real film grows. No barrier in a layer has been checked against a measurement. Forty cases on layers were searched again, from another seed and with twice the effort. In r²SCAN+rVV10, 76 bound states moved by 0.06 eV on average (5% of the binding), and three were lower by 0.2 to 0.9 eV. 126 reactions' tops moved by 0.15 eV (13% of their mean distance from the gas's level): 12 were lower by 0.2 to 1.3 eV, and 14 higher by 0.2 to 1.0. So the fastest rate at 250 °C moved over a hundredfold on 17 of 75 faces. Both searches share their potentials and their rules for sites, and can miss the same path. These are calculated steps on ideal slabs, and no forecast of whether or where a film grows, even where the methods agree. A rule that we built on such steps called 22 of 50 published cases of selective deposition rightly (44%), where always saying “no selectivity” gets 25."], "members": [{"member": "AcOH [acetic acid]", "r²SCAN+rVV10": -0.9, "rev-vdW-DF2": -0.79, "optB88-vdW": -1.18, "HSE06-D3(BJ)": -0.93}, {"member": "BuPO₃H₂ [butylphosphonic acid]", "r²SCAN+rVV10": -0.95, "rev-vdW-DF2": -0.86, "optB88-vdW": -1.23, "HSE06-D3(BJ)": -1.04}, {"member": "Si(nPr)(OMe)₃ [trimethoxy(propyl)silane]", "r²SCAN+rVV10": -0.78, "rev-vdW-DF2": -0.76, "optB88-vdW": -1.09, "HSE06-D3(BJ)": -0.88}, {"member": "SiMe₃(NMe₂) [(dimethylamino)trimethylsilane]", "r²SCAN+rVV10": -0.67, "rev-vdW-DF2": -0.61, "optB88-vdW": -0.88, "HSE06-D3(BJ)": -0.75}, {"member": "hexyne [3-hexyne]", "r²SCAN+rVV10": -0.82, "rev-vdW-DF2": -0.72, "optB88-vdW": -1.08, "HSE06-D3(BJ)": -0.82}]}, {"quantity": "the energy of the fastest reaction's top on the full layer, from the reactants, in eV", "methods_and_checks": ["Plane-wave PAW DFT on slabs in the DFT code. Learned potentials proposed the structures, r²SCAN+rVV10 converged them, and any other method is a single point on those. Energies have no zero-point terms. Each member has the fastest of its searched reactions, by transition-state theory at 250 °C and 10 Pa, so the sort can change along the series. A product can fall back until its by-product leaves, or until a further step uses it up, which is assumed to take a second. An H atom that splits off an arriving molecule on a metal is assumed not to return. The layer is one packing in a small periodic cell, on an ideal slab, and a missing molecule repeats in every cell. A real layer has a range of gaps, and boundaries and dirt, and can spread aside to make room. A co-reactant can also change it, as by hydrolysing a silane's remaining ligands. So these numbers don't say whether a real film grows. No barrier in a layer has been checked against a measurement. Forty cases on layers were searched again, from another seed and with twice the effort. In r²SCAN+rVV10, 76 bound states moved by 0.06 eV on average (5% of the binding), and three were lower by 0.2 to 0.9 eV. 126 reactions' tops moved by 0.15 eV (13% of their mean distance from the gas's level): 12 were lower by 0.2 to 1.3 eV, and 14 higher by 0.2 to 1.0. So the fastest rate at 250 °C moved over a hundredfold on 17 of 75 faces. Both searches share their potentials and their rules for sites, and can miss the same path. These are calculated steps on ideal slabs, and no forecast of whether or where a film grows, even where the methods agree. A rule that we built on such steps called 22 of 50 published cases of selective deposition rightly (44%), where always saying “no selectivity” gets 25."], "members": [{"member": "AcOH [acetic acid]", "note": "O–H* + Ru(EtCp)₂ → O–Ru(EtCp)* + EtCpH. Its top is a constrained structure, and no saddle. Somewhere on its path other bonds changed too, or an inhibitor was pushed up.", "r²SCAN+rVV10": 2.08, "rev-vdW-DF2": 2.17, "optB88-vdW": 1.57, "HSE06-D3(BJ)": 2.57}, {"member": "BuPO₃H₂ [butylphosphonic acid]", "note": "O–H* + Ru(EtCp)₂ → O–Ru(EtCp)* + EtCpH. Its top is a constrained structure, and no saddle.", "r²SCAN+rVV10": 0.22, "rev-vdW-DF2": 0.37, "optB88-vdW": -0.15, "HSE06-D3(BJ)": 0.31}, {"member": "Si(nPr)(OMe)₃ [trimethoxy(propyl)silane]", "note": "O–H* + Ru(EtCp)₂ → O–Ru(EtCp)* + EtCpH. It rises to its products. Somewhere on its path other bonds changed too, or an inhibitor was pushed up."}, {"member": "SiMe₃(NMe₂) [(dimethylamino)trimethylsilane]", "note": "O–H* + Ru(EtCp)₂ → O–Ru(EtCp)* + EtCpH.", "rev-vdW-DF2": 3.0, "optB88-vdW": 2.44, "HSE06-D3(BJ)": 3.2}]}, {"quantity": "the whole precursor's adsorption energy on the layer with one molecule missing, in eV", "methods_and_checks": ["Plane-wave PAW DFT on slabs in the DFT code. Learned potentials proposed the structures, r²SCAN+rVV10 converged them, and any other method is a single point on those. Energies have no zero-point terms. Each member has the fastest of its searched reactions, by transition-state theory at 250 °C and 10 Pa, so the sort can change along the series. A product can fall back until its by-product leaves, or until a further step uses it up, which is assumed to take a second. An H atom that splits off an arriving molecule on a metal is assumed not to return. The layer is one packing in a small periodic cell, on an ideal slab, and a missing molecule repeats in every cell. A real layer has a range of gaps, and boundaries and dirt, and can spread aside to make room. A co-reactant can also change it, as by hydrolysing a silane's remaining ligands. So these numbers don't say whether a real film grows. No barrier in a layer has been checked against a measurement. Forty cases on layers were searched again, from another seed and with twice the effort. In r²SCAN+rVV10, 76 bound states moved by 0.06 eV on average (5% of the binding), and three were lower by 0.2 to 0.9 eV. 126 reactions' tops moved by 0.15 eV (13% of their mean distance from the gas's level): 12 were lower by 0.2 to 1.3 eV, and 14 higher by 0.2 to 1.0. So the fastest rate at 250 °C moved over a hundredfold on 17 of 75 faces. Both searches share their potentials and their rules for sites, and can miss the same path. These are calculated steps on ideal slabs, and no forecast of whether or where a film grows, even where the methods agree. A rule that we built on such steps called 22 of 50 published cases of selective deposition rightly (44%), where always saying “no selectivity” gets 25."], "members": [{"member": "AcOH [acetic acid]", "r²SCAN+rVV10": -1.0, "rev-vdW-DF2": -0.88, "optB88-vdW": -1.27, "HSE06-D3(BJ)": -1.09}, {"member": "BuPO₃H₂ [butylphosphonic acid]", "r²SCAN+rVV10": -1.37, "rev-vdW-DF2": -1.19, "optB88-vdW": -1.65, "HSE06-D3(BJ)": -1.49}, {"member": "Si(nPr)(OMe)₃ [trimethoxy(propyl)silane]", "r²SCAN+rVV10": -1.04, "rev-vdW-DF2": -1.0, "optB88-vdW": -1.4, "HSE06-D3(BJ)": -1.17}, {"member": "SiMe₃(NMe₂) [(dimethylamino)trimethylsilane]", "r²SCAN+rVV10": -0.9, "rev-vdW-DF2": -0.8, "optB88-vdW": -1.18}, {"member": "hexyne [3-hexyne]", "r²SCAN+rVV10": -0.95, "rev-vdW-DF2": -0.85, "optB88-vdW": -1.25, "HSE06-D3(BJ)": -1.03}]}, {"quantity": "the energy of the fastest reaction's top on the layer with one molecule missing, from the reactants, in eV", "methods_and_checks": ["Plane-wave PAW DFT on slabs in the DFT code. Learned potentials proposed the structures, r²SCAN+rVV10 converged them, and any other method is a single point on those. Energies have no zero-point terms. Each member has the fastest of its searched reactions, by transition-state theory at 250 °C and 10 Pa, so the sort can change along the series. A product can fall back until its by-product leaves, or until a further step uses it up, which is assumed to take a second. An H atom that splits off an arriving molecule on a metal is assumed not to return. The layer is one packing in a small periodic cell, on an ideal slab, and a missing molecule repeats in every cell. A real layer has a range of gaps, and boundaries and dirt, and can spread aside to make room. A co-reactant can also change it, as by hydrolysing a silane's remaining ligands. So these numbers don't say whether a real film grows. No barrier in a layer has been checked against a measurement. Forty cases on layers were searched again, from another seed and with twice the effort. In r²SCAN+rVV10, 76 bound states moved by 0.06 eV on average (5% of the binding), and three were lower by 0.2 to 0.9 eV. 126 reactions' tops moved by 0.15 eV (13% of their mean distance from the gas's level): 12 were lower by 0.2 to 1.3 eV, and 14 higher by 0.2 to 1.0. So the fastest rate at 250 °C moved over a hundredfold on 17 of 75 faces. Both searches share their potentials and their rules for sites, and can miss the same path. These are calculated steps on ideal slabs, and no forecast of whether or where a film grows, even where the methods agree. A rule that we built on such steps called 22 of 50 published cases of selective deposition rightly (44%), where always saying “no selectivity” gets 25."], "members": [{"member": "AcOH [acetic acid]", "note": "O–H* + Ru(EtCp)₂ → O–Ru(EtCp)* + EtCpH. Its top is a constrained structure, and no saddle.", "r²SCAN+rVV10": 0.38, "rev-vdW-DF2": 0.58, "optB88-vdW": 0.1, "HSE06-D3(BJ)": 0.61}, {"member": "BuPO₃H₂ [butylphosphonic acid]", "note": "O–H* + Ru(EtCp)₂ → O–Ru(EtCp)* + EtCpH. Its top is a constrained structure, and no saddle.", "r²SCAN+rVV10": -0.24, "rev-vdW-DF2": -0.06, "optB88-vdW": -0.58, "HSE06-D3(BJ)": 0.05}, {"member": "Si(nPr)(OMe)₃ [trimethoxy(propyl)silane]", "note": "O–H* + Ru(EtCp)₂ → O–Ru(EtCp)* + EtCpH. Its top is a constrained structure, and no saddle.", "r²SCAN+rVV10": 0.0, "rev-vdW-DF2": 0.15, "optB88-vdW": -0.36, "HSE06-D3(BJ)": -0.01}, {"member": "SiMe₃(NMe₂) [(dimethylamino)trimethylsilane]", "note": "O–H* + Ru(EtCp)₂ → O–Ru(EtCp)* + EtCpH. It rises to its products."}, {"member": "hexyne [3-hexyne]", "note": "O–H* + Ru(EtCp)₂ → O–Ru(EtCp)* + EtCpH. Its top is a constrained structure, and no saddle.", "rev-vdW-DF2": 1.23, "optB88-vdW": 0.77, "HSE06-D3(BJ)": 1.09}]}]}